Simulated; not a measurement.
{"formula": "Sr3B2Se6", "space_group": "C2/c", "property": "orbital make-up of the electronic states", "method": {"name": "r²SCAN+rVV10, with Löwdin's projections of the states", "program": "our DFT code", "known_error": "In our tests on 61 crystals, our DFT code and VASP agreed within 0.05 eV on a centre and 1 point on a share nine times in ten, but another choice of orbitals often changes a share by 10 to 60% of itself, and typically moves a centre by 0.1 eV, or by 0.3 for an early metal's d and 0.7 for a metal's p."}, "notes": ["Our DFT code projects the states on free atoms' orbitals, made orthogonal by Löwdin's method, and our own script averages over energy, so counts and shares are approximate.", "A shell's centre is the mean energy of the middle 80% of its filled states, over all its element's atoms, and its marks are the means around their 10% and 90% points. Its count includes its share of the bonds, so a formally empty shell has one too.", "Energies are from the valence-band top, and states are counted down to −17 eV. A shell may have gaps between its marks, so its centre is a mean and needn't be a level. Weight in a distant band can pull a mark far out, and the centre too.", "The shares of the highest filled and the lowest empty state are means over any states that are degenerate with them. Those within 0.3 eV can differ, since a flatter band nearby can outweigh that state.", "The rest of the states lies in shells that aren't named, such as most elements' outer s, or in no orbital, as between the atoms. Most metals' empty p shells aren't projected on, so their neighbours' counts and shares take in part of that weight.", "The empty d shell of Sr is projected on for the shares, and not for the counts.", "The d shell of Sr is wide enough to take in part of the neighbours' states, so its weight in the filled states can be too high.", "These states are calculated without spin–orbit coupling, which would split Se 4p.", "The remaining notes are on the crystal's structure and ground state.", "The gap in r²SCAN+rVV10 is typically 20 to 30% too narrow, by our tests."], "structure": {"cell": {"a": 10.536, "b": 6.936, "c": 16.098, "beta": 102.89}, "sites": [["Sr", "4e", 0, 0.0246, 0.25], ["Sr", "8f", 0.162, 0.4842, 0.5865], ["B", "8f", 0.1379, 0.3873, 0.8654], ["Se", "8f", 0.0717, 0.1884, 0.9328], ["Se", "8f", 0.1108, 0.3428, 0.3935], ["Se", "8f", 0.2229, 0.2946, 0.7773]], "relaxed_in": "r²SCAN+rVV10", "starting_structure": "a guess, made by putting other elements into another crystal's structure, and relaxing or resizing it with learned potentials"}, "values": {"filled_shells": {"B 2p": {"electrons_per_atom": 2.3, "centre_eV": null, "lower_mark_eV": null, "upper_mark_eV": -2.4}, "Se 4p": {"electrons_per_atom": 4.8, "centre_eV": -2.28, "lower_mark_eV": -5.0, "upper_mark_eV": -0.8}}, "shares_within_0.3_eV_of_the_valence_band_top_percent": {"Se 4p": 90, "Sr 4d": 8, "the rest": 2}, "shares_within_0.3_eV_of_the_conduction_band_bottom_percent": {"B 2p": 47, "Sr 4d": 24, "Se 4p": 18, "the rest": 11}, "shares_of_the_highest_filled_state_percent": {"Se 4p": 91, "Sr 4d": 8, "the rest": 1}, "shares_of_the_lowest_empty_state_percent": {"B 2p": 43, "Sr 4d": 31, "Se 4p": 15, "the rest": 11}}, "ground_state": {"method": "r²SCAN+rVV10", "program": "our DFT code", "energy_above_hull_meV_per_atom": 16, "magnetic_order": "none"}, "notes_on_the_results": {"notes": ["Part of B 2p lies far down, among the s bands, which pull its lower mark down to −12.6 eV, and can pull its centre too, which comes out at −5.74 eV, so neither is given as a value."]}, "run_times": {"this_property": ["Our DFT code, r²SCAN+rVV10 single point with density of states, 2 runs (22 atoms, 75 k-points, 400-point k-mesh for the density of states): 80 to 87 s each on 16 vCPUs (AMD EPYC).", "Of these, the runs added for the analysis of the shells (methods run: r²SCAN+rVV10) used 21 vCPU-minutes.", "Of these, the runs added for the analysis of the band edges (methods run: r²SCAN+rVV10) used 23 vCPU-minutes.", "A calculation may also rest on runs that weren't added for it."]}}